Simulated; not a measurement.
{"material": "P4₂/mnm NiF₂(100) on I4₁/amd HfSiO₄(110)", "family": "junctions of semiconductors and insulators", "design": {"substrate": "HfSiO4", "film": "NiF2", "fit": 1}, "method": "One abrupt interface between two stoichiometric slabs in vacuum, at 0 K, with the film strained to the substrate. Indices are on the axes of each space group's standard setting. Each crystal was relaxed beforehand in r²SCAN+rVV10 in VASP. The learned potential PET-MAD ranked its faces and endings, and with D3 chose the arrangement, and but for magnetic metals and some other magnets set the film's thinning and inner displacements and each slab's far face, which DFT holds as they are. r²SCAN+rVV10 in our DFT code (PAW, 480 eV, dipole correction) relaxed up to 6 Å on each side of the interface, and the same atoms of each slab alone, for up to three pairs of endings. The values are those of the pair with the highest work of separation less the cost of its two cuts, which is the potential's less what the bare slabs gain in DFT. Band edges are those of the unstrained bulk crystals in HSE06, plus any spin–orbit shift from r²SCAN in VASP, lined up by the atoms' potentials in each slab's middle, and followed to the interface along any field there.", "check_against_measurements": {"summary": "The valence offsets were compared with published measurements on 103 pairs, whatever face was measured, and the conduction offsets on 40, many of them derived from measured gaps. They were 0.91 and 0.93 eV off (root mean square). Half of the valence offsets were within 0.38 eV, but 19 missed by over 1 eV, and the worst by 3.9 eV. Sorted afterwards, those with a face that is said to be made neutral by a partly filled plane, or with a warning of a field, did no better than predicting no change, and those with a gap of over 6 eV were about 1.2 eV off. The work and the dipole are unchecked. About a fifth of the library was added after this comparison: most of its magnets, ordered alloys and semimetals, every crystal of over 24 atoms, and those with Pr, Nd or a noble gas.", "properties": {"valence offset": {"bar": "missed, with a mean error in a change of 0.92 eV, against a bar of 0.35 and 1.76 for predicting no change", "least_change_taken_as_resolved": "0.95 eV"}, "conduction offset": {"bar": "missed, with a mean error in a change of 0.70 eV, against a bar of 0.35 and 1.42 for predicting no change", "least_change_taken_as_resolved": "0.95 eV"}}}, "warnings": ["HSE06 can miss a magnet's gap by over 1 eV. It makes those of iron(III)'s and chromium(III)'s oxides too wide, and those of manganese(II)'s compounds too narrow.", "Nothing tests how far the two crystals would react in time, or whether this interface could be grown. Other faces, endings or oxygen contents can give very different values."], "caution": "Some of these results are doubtful; see the notes after them.", "substrate": {"formula": "HfSiO4", "space_group": "I4_1/amd", "lattice_lengths_A": [6.557, 6.557, 5.963], "face": "(110)", "cells_in_the_ending": 1, "outer_planes_before_relaxing": "O₂, HfSi at 0.9 Å, O₂ at 1.7 Å, O₂ at 2.3 Å", "on_the_relaxed_bare_face": "each element's outermost atom lies at a depth of 0.0 Å for O, 0.8 Å for Si and 1.0 Å for Hf", "hse06_gap_eV": 7.29, "r2scan_rvv10_gap_without_spin_orbit_coupling_eV": 6.06, "spin_orbit_coupling_included": true, "bare_ionisation_energy_eV": 9.47, "bare_electron_affinity_eV": 2.18}, "film": {"formula": "NiF2", "space_group": "P4_2/mnm", "lattice_lengths_A": [4.618, 4.618, 3.058], "face": "(100)", "cells_in_the_ending": 1, "outer_planes_before_relaxing": "F, Ni at 0.9 Å, F at 1.8 Å, F at 2.3 Å", "on_the_relaxed_bare_face": "each element's outermost atom lies at a depth of 0.0 Å for F and 1.0 Å for Ni", "space_group_note": "The group is that without the spins. The cell was relaxed in a magnetic order of lower symmetry.", "note": "The lattice lengths are the unstrained crystal's, and the bare levels the strained film's.", "hse06_gap_eV": 5.99, "r2scan_rvv10_gap_without_spin_orbit_coupling_eV": 3.04, "spin_orbit_coupling_included": false, "bare_ionisation_energy_eV": 9.53, "bare_electron_affinity_eV": 3.54}, "fit": "2 cells of NiF₂(100) on 1 of HfSiO₄(110), with [011] along [1-1-1], in 27.6 Å² and 96 atoms; the film is strained by +0.4% and −2.5% in the plane and +0.9% along its normal", "values": {"valence_offset_eV": -0.29, "conduction_offset_eV": -1.6, "work_of_separation_J_per_m2": 2.0, "shortest_distance_across_A": 2.01, "interface_dipole_eV": -0.23, "alignment": "staggered (type II), with the lower conduction edge in NiF₂ and the higher valence edge in HfSiO₄"}, "standard_errors": {}, "definitions": {"valence_offset_eV": "The film's valence edge less the substrate's.", "conduction_offset_eV": "The film's conduction edge less the substrate's.", "work_of_separation_J_per_m2": "The energy to part the interface into two relaxed slabs, with the film still strained.", "shortest_distance_across_A": "The shortest distance between an atom of the substrate and one of the film.", "interface_dipole_eV": "How far joining raises the film's levels against the substrate's, from where a common vacuum level puts them."}, "search": ["the learned potential PET-MAD, with D3's dispersion, relaxed 32 placings, and has a work of separation of 1.93 J/m² for this one", "HfSiO₄ ends, before relaxing and in one cell of its face, in O₂, HfSi at 0.9 Å, O₂ at 1.7 Å, O₂ at 2.3 Å", "NiF₂ ends, before relaxing and in one cell of its face, in F, Ni at 0.9 Å, F at 1.8 Å, F at 2.3 Å", "the potential has no spin, and was given Mg in place of Ni"], "other_endings": [], "bonding": "shortest distance across 2.01 Å (Ni–O, the film's atom first); contacts within 1.17 times their covalent radii and 0.7 Å of both atoms' shortest: Ni–O 7.2 per nm² at 2.01–2.02 Å, F–Hf 7.2 per nm² at 2.01–2.12 Å", "magnetism": ["bulk NiF₂ is antiferromagnetic, with 1.7 µB on Ni, which came lowest from 7 collinear starts in VASP's r²SCAN before it was relaxed, by 14 meV for each magnetic atom; longer and non-collinear orders weren't tried, and the real crystal's may differ", "in our DFT code's spheres, which differ from VASP's, its magnetic atoms nearest the interface have 1.6 to 1.7 µB on Ni, against 1.7 µB on Ni at the bare face; inside the slab they have 1.7 µB on Ni", "NiF₂'s cells are counted as magnetic ones, and its slab's moments needn't cancel", "with spins started as in the bulk, the joined cell has 0.0 µB, and its parts 0.0"], "moments_of_the_structures_atoms_bohr_magnetons": [0.0, -0.0, -0.0, -0.0, -0.0, 0.0, 0.0, 0.0, -0.0, 0.0, 0.0, -0.0, -0.0, 0.0, 0.0, 0.0, 0.0, -0.0, -0.0, 0.0, -0.0, 0.0, 0.0, -0.0, 0.0, 0.0, 0.0, 0.0, 0.0, 0.0, 0.0, 0.0, 0.0, 0.0, 0.0, 0.0, 0.0, 0.0, 0.0, 0.0, 0.0, 0.0, 0.0, 0.0, 0.0, 0.0, 0.04, 0.04, -0.09, -1.66, -0.02, 0.03, 1.69, 0.04, -0.04, -1.69, -0.04, 0.04, 1.7, 0.04, -0.04, -1.7, -0.04, 0.04, 1.7, 0.04, -0.04, -1.69, -0.05, 0.04, 1.65, 0.07, -0.09, -1.66, -0.02, 0.03, 1.69, 0.04, -0.04, -1.69, -0.04, 0.04, 1.7, 0.04, -0.04, -1.7, -0.04, 0.04, 1.7, 0.04, -0.04, -1.69, -0.03, 0.05, 1.71, 0.03], "structure": {"cell_A": [[5.512, 0.0, 0.0], [-2.288, 5.015, 0.0], [0.0, 0.0, 50.4]], "symbols": "O O Hf Si O O O O Hf Si O O O O Hf Si O O O O Hf Si O O O O Hf Si O O O O Hf Si O O O O Hf Si O O O O Hf Si O O F Ni F F Ni F F Ni F F Ni F F Ni F F Ni F F Ni F F Ni F F Ni F F Ni F F Ni F F Ni F F Ni F F Ni F F Ni F F Ni F", "substrate_atoms": 48, "positions_from_the_learned_potential_A": [[4.17, 1.08, 6.76], [-0.93, 3.93, 6.75], [0.47, 5.01, 7.81], [-1.14, 2.51, 7.54], [3.02, 2.21, 8.5], [0.19, 2.81, 8.51], [1.32, 0.43, 9.19], [1.9, 4.59, 9.2], [1.61, 2.51, 10.01], [5.51, 0.0, 10.05], [-0.13, 1.36, 10.9], [3.36, 3.65, 10.9], [0.61, 3.65, 11.49], [2.62, 1.36, 11.49], [4.37, 2.51, 12.36], [2.76, -0.0, 12.36], [-0.84, 4.57, 13.21], [4.06, 0.44, 13.21], [2.92, 2.95, 13.82], [0.31, 2.07, 13.82], [5.51, -0.0, 14.67], [1.61, 2.51, 14.67], [1.47, 3.88, 15.53], [1.75, 1.14, 15.53], [4.51, 1.14, 16.13], [-1.28, 3.88, 16.13], [2.76, -0.0, 16.99], [4.37, 2.51, 16.99], [3.06, 2.07, 17.85], [0.16, 2.95, 17.85], [1.3, 0.44, 18.45], [1.92, 4.57, 18.45], [1.61, 2.51, 19.31], [5.51, -0.0, 19.31], [-0.15, 1.37, 20.16], [3.36, 3.65, 20.18], [0.6, 3.66, 20.76], [2.61, 1.37, 20.79], [-1.14, 2.5, 21.65], [0.47, 5.01, 21.63], [-0.82, 4.56, 22.51], [4.07, 0.43, 22.46], [2.94, 2.93, 23.14], [0.36, 2.06, 23.06], [3.21, 5.01, 23.91], [1.62, 2.5, 24.01], [1.49, 3.89, 24.84], [1.7, 1.14, 24.89], [-0.05, 1.41, 43.65], [2.87, 4.84, 42.65], [1.35, 0.5, 41.8], [4.05, 0.53, 41.21], [0.15, 4.81, 40.32], [-1.44, 4.06, 39.42], [-0.29, 1.55, 38.92], [2.91, 4.81, 38.02], [1.26, 0.56, 37.08], [4.01, 0.56, 36.61], [0.15, 4.81, 35.68], [-1.42, 4.05, 34.75], [-0.28, 1.55, 34.28], [2.91, 4.81, 33.35], [1.26, 0.56, 32.42], [4.01, 0.56, 31.95], [0.15, 4.81, 31.02], [-1.42, 4.06, 30.09], [-0.29, 1.57, 29.62], [2.89, 4.83, 28.72], [1.17, 0.59, 27.7], [3.85, 0.58, 27.44], [4.16, 2.33, 26.66], [-1.4, 3.88, 25.48], [1.56, 3.91, 43.65], [1.25, 2.34, 42.65], [2.96, 3.01, 41.8], [0.15, 3.04, 41.21], [4.05, 2.3, 40.32], [2.46, 1.56, 39.42], [1.32, 4.06, 38.92], [1.29, 2.31, 38.02], [2.87, 3.07, 37.08], [0.11, 3.07, 36.61], [4.05, 2.31, 35.68], [2.48, 1.55, 34.75], [1.33, 4.05, 34.28], [1.29, 2.31, 33.35], [2.87, 3.07, 32.42], [0.11, 3.07, 31.95], [4.05, 2.31, 31.02], [2.49, 1.53, 30.09], [1.36, 4.03, 29.68], [1.31, 2.29, 28.72], [2.85, 3.09, 27.8], [0.2, 3.16, 27.35], [0.26, 4.82, 26.13], [4.49, 1.29, 25.15]], "relaxed_positions_A": [[4.17, 1.08, 6.76], [-0.93, 3.93, 6.75], [0.47, 5.01, 7.81], [-1.14, 2.51, 7.54], [3.02, 2.21, 8.5], [0.19, 2.81, 8.51], [1.32, 0.43, 9.19], [1.9, 4.59, 9.2], [1.61, 2.51, 10.01], [5.51, 0.0, 10.05], [-0.13, 1.36, 10.9], [3.36, 3.65, 10.9], [0.61, 3.65, 11.49], [2.62, 1.36, 11.49], [4.37, 2.51, 12.36], [2.76, 0.0, 12.36], [-0.84, 4.57, 13.21], [4.06, 0.44, 13.21], [2.92, 2.95, 13.82], [0.31, 2.07, 13.82], [5.51, 0.0, 14.67], [1.61, 2.51, 14.67], [1.47, 3.88, 15.53], [1.75, 1.14, 15.53], [4.51, 1.14, 16.13], [-1.28, 3.88, 16.13], [2.76, 0.0, 16.99], [4.37, 2.51, 16.99], [3.06, 2.07, 17.85], [0.16, 2.95, 17.85], [1.3, 0.44, 18.45], [1.92, 4.57, 18.45], [1.61, 2.51, 19.31], [5.51, 0.0, 19.31], [-0.14, 1.37, 20.16], [3.37, 3.66, 20.18], [0.61, 3.66, 20.75], [2.61, 1.38, 20.78], [-1.13, 2.51, 21.64], [0.48, 5.02, 21.62], [-0.8, 4.56, 22.5], [4.08, 0.44, 22.45], [2.95, 2.95, 23.15], [0.39, 2.06, 23.05], [3.22, 5.02, 23.88], [1.63, 2.51, 24.03], [1.48, 3.91, 24.84], [1.77, 1.14, 24.88], [-0.07, 1.41, 43.71], [2.85, 4.85, 42.71], [1.33, 0.51, 41.86], [4.03, 0.54, 41.27], [0.14, 4.82, 40.38], [-1.46, 4.07, 39.48], [-0.31, 1.56, 38.98], [2.89, 4.82, 38.07], [1.24, 0.57, 37.14], [4.0, 0.56, 36.67], [0.13, 4.82, 35.74], [-1.44, 4.06, 34.81], [-0.3, 1.55, 34.34], [2.89, 4.82, 33.41], [1.24, 0.57, 32.48], [4.0, 0.56, 32.01], [0.13, 4.82, 31.08], [-1.43, 4.06, 30.13], [-0.31, 1.57, 29.67], [2.88, 4.84, 28.74], [1.2, 0.57, 27.7], [3.86, 0.54, 27.43], [4.0, 2.29, 26.59], [-1.45, 3.89, 25.46], [1.54, 3.92, 43.71], [1.24, 2.34, 42.71], [2.95, 3.01, 41.86], [0.13, 3.05, 41.27], [4.04, 2.31, 40.38], [2.44, 1.56, 39.48], [1.31, 4.07, 38.98], [1.28, 2.31, 38.07], [2.85, 3.07, 37.14], [0.1, 3.07, 36.67], [4.03, 2.31, 35.74], [2.46, 1.55, 34.81], [1.31, 4.06, 34.34], [1.28, 2.31, 33.41], [2.85, 3.07, 32.48], [0.1, 3.07, 32.01], [4.03, 2.31, 31.08], [2.46, 1.54, 30.13], [1.34, 4.03, 29.71], [1.27, 2.29, 28.73], [2.83, 3.1, 27.84], [0.12, 3.09, 27.33], [0.21, 4.77, 26.15], [4.63, 1.32, 25.13]], "largest_force_eV_per_A": 0.066}, "notes_on_the_results": {"warnings": ["The joined cell has rearranged, moving an atom of F in NiF₂ by 2.2 Å, and another search could end elsewhere.", "The crystals have begun to react or mix, and the values include that. These atoms have lost at least half of their shortest bonds to their own crystal, and are bonded to the other: 1 F of NiF₂ (from Ni to Hf)."]}, "run_times": ["structure search with the learned potential PET-MAD and D3 (96 atoms): 150 s on 16 vCPUs (Intel Xeon).", "r²SCAN+rVV10 potentials and edges of a bulk crystal in our DFT code, 2 runs (6 to 12 atoms): 6 to 7 s each on 16 vCPUs (AMD EPYC).", "HSE06 band edges of a bulk crystal in our DFT code, 2 runs (6 to 12 atoms): 16 to 29 s each on 16 vCPUs (Intel Xeon).", "r²SCAN+rVV10 relaxation of a slab in our DFT code, 3 runs (48 to 96 atoms): 161 to 867 s each on 16 vCPUs (Intel Xeon).", "r²SCAN+rVV10 single point of a slab in our DFT code, 3 runs (48 to 96 atoms): 31 to 248 s each on 16 vCPUs (AMD EPYC, Intel Xeon)."]}